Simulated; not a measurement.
{"material": "Pnma PrScO₃(101) on P4mm PbTiO₃(100)", "family": "junctions of semiconductors and insulators", "design": {"substrate": "PbTiO3", "film": "PrScO3", "fit": 1}, "method": "One abrupt interface between two stoichiometric slabs in vacuum, at 0 K, with the film strained to the substrate. Indices are on the axes of each space group's standard setting. Each crystal was relaxed beforehand in r²SCAN+rVV10 in VASP. The learned potential PET-MAD ranked its faces and endings, and with D3 chose the arrangement, and but for magnetic metals and some other magnets set the film's thinning and inner displacements and each slab's far face, which DFT holds as they are. r²SCAN+rVV10 in our DFT code (PAW, 480 eV, dipole correction) relaxed up to 6 Å on each side of the interface, and the same atoms of each slab alone, for up to three pairs of endings. The values are those of the pair with the highest work of separation less the cost of its two cuts, which is the potential's less what the bare slabs gain in DFT. Band edges are those of the unstrained bulk crystals in HSE06, plus any spin–orbit shift from r²SCAN in VASP, lined up by the atoms' potentials in each slab's middle, and followed to the interface along any field there.", "check_against_measurements": {"summary": "The valence offsets were compared with published measurements on 103 pairs, whatever face was measured, and the conduction offsets on 40, many of them derived from measured gaps. They were 0.91 and 0.93 eV off (root mean square). Half of the valence offsets were within 0.38 eV, but 19 missed by over 1 eV, and the worst by 3.9 eV. Sorted afterwards, those with a face that is said to be made neutral by a partly filled plane, or with a warning of a field, did no better than predicting no change, and those with a gap of over 6 eV were about 1.2 eV off. The work and the dipole are unchecked. About a fifth of the library was added after this comparison: most of its magnets, ordered alloys and semimetals, every crystal of over 24 atoms, and those with Pr, Nd or a noble gas.", "properties": {"valence offset": {"bar": "missed, with a mean error in a change of 0.92 eV, against a bar of 0.35 and 1.76 for predicting no change", "least_change_taken_as_resolved": "0.95 eV"}, "conduction offset": {"bar": "missed, with a mean error in a change of 0.70 eV, against a bar of 0.35 and 1.42 for predicting no change", "least_change_taken_as_resolved": "0.95 eV"}}}, "warnings": ["The 4f electrons of Pr are held in the core, as for a trivalent atom, by pslibrary's PAW files with an added f projector that was set by agreement with VASP.", "In real PrScO₃, 4f levels can lie inside this gap, which may then be narrower by over 1 eV, with a higher valence edge, and neither code has them.", "Nothing tests how far the two crystals would react in time, or whether this interface could be grown. Other faces, endings or oxygen contents can give very different values."], "caution": "Some of these results are doubtful; see the notes after them.", "substrate": {"formula": "PbTiO3", "space_group": "P4mm", "lattice_lengths_A": [3.895, 3.895, 4.133], "face": "(100)", "cells_in_the_ending": 1, "outer_planes_before_relaxing": "TiO₂, PbO at 1.9 Å", "on_the_relaxed_bare_face": "each element's outermost atom lies at a depth of 0.0 Å for O, 0.2 Å for Ti and 1.7 Å for Pb", "hse06_gap_eV": 2.86, "r2scan_rvv10_gap_without_spin_orbit_coupling_eV": 2.0, "spin_orbit_coupling_included": true, "bare_ionisation_energy_eV": 6.21, "bare_electron_affinity_eV": 3.35}, "film": {"formula": "PrScO3", "space_group": "Pnma", "lattice_lengths_A": [5.805, 8.038, 5.608], "face": "(101)", "cells_in_the_ending": 1, "outer_planes_before_relaxing": "O, Pr₂O₄ at 1.4 Å, Pr₂ at 1.7 Å, O₄ at 3.1 Å (the cut goes through a plane of O₄, and leaves it partly filled, with O)", "on_the_relaxed_bare_face": "each element's outermost atom lies at a depth of 0.0 Å for O, 0.8 Å for Pr and 3.3 Å for Sc", "note": "The lattice lengths are the unstrained crystal's, and the bare levels the strained film's.", "hse06_gap_eV": 6.07, "r2scan_rvv10_gap_without_spin_orbit_coupling_eV": 4.87, "spin_orbit_coupling_included": true, "bare_ionisation_energy_eV": 6.19, "bare_electron_affinity_eV": 0.13}, "fit": "1 cell of PrScO₃(101) on 4 of PbTiO₃(100), with [010] along [010], in 64.4 Å² and 200 atoms; the film is strained by +2.4% and −3.1% in the plane and +0.1% along its normal", "values": {"valence_offset_eV": -0.66, "conduction_offset_eV": 2.55, "work_of_separation_J_per_m2": 2.76, "shortest_distance_across_A": 1.84, "interface_dipole_eV": -0.67, "alignment": "straddling (type I), with the lower conduction edge in PbTiO₃ and the higher valence edge in PbTiO₃"}, "standard_errors": {}, "definitions": {"valence_offset_eV": "The film's valence edge less the substrate's.", "conduction_offset_eV": "The film's conduction edge less the substrate's.", "work_of_separation_J_per_m2": "The energy to part the interface into two relaxed slabs, with the film still strained.", "shortest_distance_across_A": "The shortest distance between an atom of the substrate and one of the film.", "interface_dipole_eV": "How far joining raises the film's levels against the substrate's, from where a common vacuum level puts them."}, "search": ["the learned potential PET-MAD, with D3's dispersion, relaxed 96 placings of 6 pairs of endings, and has a work of separation of 2.74 J/m² for this one", "PbTiO₃ ends, before relaxing and in one cell of its face, in TiO₂, PbO at 1.9 Å", "PrScO₃ ends, before relaxing and in one cell of its face, in O, Pr₂O₄ at 1.4 Å, Pr₂ at 1.7 Å, O₄ at 3.1 Å (the cut goes through a plane of O₄, and leaves it partly filled, with O)", "the potential has no spin, and was given La in place of Pr"], "other_endings": ["in the same DFT with PrScO₃ ending in O₃, Sc₄O at 0.5 Å, O₃ at 0.9 Å, Pr₂O₄ at 2.3 Å (the cut goes through a plane of O₄, and leaves it partly filled, with O₃), which ranks 0.58 J/m² behind: valence offset −1.21 eV, conduction offset +2.00 eV, dipole −1.72 eV and work of separation 2.20 J/m², with a bare ionisation energy of 5.70 eV for PrScO₃ and O–Ti nearest across (its joined cell's furthest atom, of O, moved 0.82 Å)", "in the same DFT with PrScO₃ ending in Pr₂O₂, O₄ at 1.6 Å, Sc₄O at 2.1 Å, O₃ at 2.5 Å (the cut goes through a plane of Pr₄O₄, and leaves it partly filled, with Pr₂O₂), which ranks 0.84 J/m² behind: valence offset −0.26 eV, conduction offset +2.95 eV, dipole −0.75 eV and work of separation 1.91 J/m², with a bare ionisation energy of 5.71 eV for PrScO₃ and O–Ti nearest across (its joined cell's furthest atom, of O, moved 0.42 Å)"], "bonding": "shortest distance across 1.84 Å (O–Ti, the film's atom first); contacts within 1.17 times their covalent radii and 0.7 Å of both atoms' shortest: O–Ti 6.2 per nm² at 1.84–1.91 Å, Pr–O 20.2 per nm² at 2.42–3.07 Å", "structure": {"cell_A": [[7.791, 0.0, 0.0], [0.0, 8.266, 0.0], [0.0, 0.0, 51.2]], "symbols": "Pb O Ti O O Pb O Ti O O Pb O Ti O O Pb O Ti O O Pb O Ti O O Pb O Ti O O Pb O Ti O O Pb O Ti O O Pb O Ti O O Pb O Ti O O Pb O Ti O O Pb O Ti O O Pb O Ti O O Pb O Ti O O Pb O Ti O O Pb O Ti O O Pb O Ti O O Pb O Ti O O Pb O Ti O O Pb O Ti O O O O O Sc Sc Sc Sc O O O O Pr Pr O O O O Pr Pr O O O O Sc Sc Sc Sc O O O O Pr Pr O O O O Pr Pr O O O O Sc Sc Sc Sc O O O O Pr Pr O O O O Pr Pr O O O O Sc Sc Sc Sc O O O O Pr Pr O O O O Pr Pr O O O O Sc Sc Sc Sc O O O O Pr Pr O O O O Pr Pr O", "substrate_atoms": 100, "positions_from_the_learned_potential_A": [[0.01, 8.09, 6.65], [1.95, 2.58, 6.64], [1.95, 2.21, 8.49], [1.94, 0.44, 8.5], [7.79, 2.58, 8.52], [0.01, 8.25, 10.51], [1.94, 2.56, 10.49], [1.95, 2.23, 12.42], [1.95, 0.44, 12.42], [0.0, 2.54, 12.42], [0.0, 0.02, 14.37], [1.95, 2.54, 14.37], [1.95, 2.23, 16.32], [1.95, 0.44, 16.32], [0.0, 2.54, 16.32], [0.0, 0.02, 18.27], [1.95, 2.54, 18.27], [1.96, 2.23, 20.21], [1.98, 0.45, 20.23], [7.79, 2.53, 20.24], [0.01, 0.02, 22.12], [2.02, 2.57, 22.14], [1.96, 2.28, 24.14], [2.08, 0.44, 24.27], [7.79, 2.29, 23.85], [0.01, 3.96, 6.65], [1.95, 6.71, 6.64], [1.95, 6.35, 8.49], [1.94, 4.57, 8.5], [7.79, 6.71, 8.52], [0.01, 4.12, 10.51], [1.94, 6.69, 10.49], [1.95, 6.36, 12.42], [1.95, 4.58, 12.42], [0.0, 6.68, 12.42], [0.0, 4.15, 14.37], [1.95, 6.68, 14.37], [1.95, 6.36, 16.32], [1.95, 4.58, 16.32], [0.0, 6.68, 16.32], [0.0, 4.15, 18.27], [1.95, 6.68, 18.27], [1.95, 6.36, 20.21], [1.94, 4.59, 20.2], [0.0, 6.68, 20.24], [0.01, 4.09, 22.12], [2.01, 6.69, 22.18], [1.92, 6.34, 24.14], [1.79, 4.55, 24.21], [0.0, 6.82, 24.01], [3.9, 8.09, 6.65], [5.84, 2.58, 6.64], [5.85, 2.21, 8.49], [5.84, 0.44, 8.5], [3.89, 2.58, 8.52], [3.9, 8.25, 10.51], [5.84, 2.56, 10.49], [5.84, 2.23, 12.42], [5.84, 0.44, 12.42], [3.9, 2.54, 12.42], [3.9, 0.02, 14.37], [5.84, 2.54, 14.37], [5.84, 2.23, 16.32], [5.84, 0.44, 16.32], [3.9, 2.54, 16.32], [3.9, 0.02, 18.27], [5.84, 2.54, 18.27], [5.83, 2.22, 20.21], [5.82, 0.45, 20.21], [3.9, 2.57, 20.17], [3.9, 8.25, 22.1], [5.75, 2.55, 22.13], [5.88, 2.3, 24.14], [5.75, 0.46, 24.36], [3.89, 2.67, 24.2], [3.9, 3.96, 6.65], [5.84, 6.71, 6.64], [5.85, 6.35, 8.49], [5.84, 4.57, 8.5], [3.89, 6.71, 8.52], [3.9, 4.12, 10.51], [5.84, 6.69, 10.49], [5.84, 6.36, 12.42], [5.84, 4.58, 12.42], [3.9, 6.68, 12.42], [3.9, 4.15, 14.37], [5.84, 6.68, 14.37], [5.84, 6.36, 16.32], [5.84, 4.58, 16.32], [3.9, 6.68, 16.32], [3.9, 4.15, 18.27], [5.84, 6.68, 18.27], [5.84, 6.36, 20.21], [5.85, 4.59, 20.22], [3.9, 6.69, 20.21], [3.91, 4.12, 22.15], [5.79, 6.72, 22.17], [5.91, 6.33, 24.13], [6.0, 4.55, 24.09], [3.9, 6.46, 24.31], [5.94, 4.76, 44.37], [1.86, 4.76, 44.36], [3.9, 2.4, 44.56], [2.01, 6.76, 44.21], [1.95, 2.69, 44.34], [5.86, 2.69, 44.34], [5.8, 6.76, 44.21], [0.01, 2.66, 43.8], [6.07, 0.5, 44.06], [1.74, 0.5, 44.06], [3.91, 6.85, 43.82], [3.91, 4.69, 42.52], [3.9, 0.82, 42.56], [6.39, 6.55, 42.37], [1.41, 6.56, 42.37], [5.44, 2.91, 42.34], [2.37, 2.9, 42.34], [0.01, 0.57, 42.32], [0.01, 4.51, 42.3], [0.01, 2.42, 40.88], [5.42, 0.58, 40.67], [2.38, 0.58, 40.67], [3.9, 6.2, 40.69], [1.94, 2.62, 40.31], [1.92, 6.79, 40.35], [5.88, 6.79, 40.35], [5.87, 2.62, 40.31], [0.01, 7.4, 40.02], [6.23, 4.7, 40.01], [1.58, 4.7, 40.01], [3.91, 2.88, 39.74], [3.9, 0.67, 38.6], [3.9, 4.89, 38.51], [6.3, 2.24, 38.33], [1.51, 2.24, 38.33], [5.4, 7.08, 38.32], [2.41, 7.09, 38.32], [0.01, 4.44, 38.15], [0.01, 0.4, 38.06], [0.01, 6.44, 36.92], [5.45, 4.6, 36.69], [2.36, 4.6, 36.69], [3.9, 1.99, 36.62], [1.96, 6.66, 36.31], [1.96, 2.53, 36.31], [5.85, 2.53, 36.31], [5.85, 6.66, 36.31], [0.01, 3.07, 36.0], [6.25, 0.45, 35.94], [1.55, 0.45, 35.94], [3.91, 6.88, 35.7], [3.9, 4.66, 34.56], [3.9, 0.61, 34.47], [6.3, 6.23, 34.3], [1.51, 6.24, 34.3], [5.4, 2.81, 34.29], [2.41, 2.81, 34.29], [0.01, 0.16, 34.11], [0.01, 4.39, 34.02], [0.01, 2.17, 32.88], [5.45, 0.33, 32.65], [2.36, 0.33, 32.65], [3.9, 5.98, 32.58], [1.96, 2.39, 32.28], [1.96, 6.52, 32.27], [5.85, 6.52, 32.27], [5.85, 2.38, 32.28], [0.01, 7.06, 31.97], [6.25, 4.44, 31.9], [1.55, 4.44, 31.9], [3.91, 2.6, 31.67], [3.91, 0.4, 30.54], [3.9, 4.46, 30.27], [6.32, 2.01, 30.26], [1.48, 2.03, 30.27], [5.5, 6.82, 30.2], [2.34, 6.78, 30.2], [0.01, 4.13, 30.07], [0.01, 0.24, 29.97], [0.01, 6.03, 28.43], [5.44, 4.42, 28.28], [2.35, 4.42, 28.17], [3.9, 2.21, 29.23], [2.0, 6.51, 28.19], [2.14, 2.3, 28.15], [5.67, 2.31, 28.15], [5.82, 6.5, 28.19], [0.0, 2.85, 28.08], [6.21, 0.3, 27.85], [1.59, 0.3, 27.91], [3.91, 6.71, 27.6], [3.96, 4.38, 26.2], [3.9, 0.12, 26.01], [6.12, 6.39, 26.02], [1.67, 6.53, 26.01], [3.9, 2.2, 26.9], [1.57, 2.5, 25.93], [0.03, 0.32, 26.04], [0.06, 4.38, 26.31], [6.17, 2.67, 25.93]], "relaxed_positions_A": [[0.01, 8.09, 6.65], [1.95, 2.58, 6.64], [1.95, 2.21, 8.49], [1.94, 0.44, 8.5], [7.79, 2.58, 8.52], [0.01, 8.25, 10.51], [1.94, 2.56, 10.49], [1.95, 2.23, 12.42], [1.95, 0.44, 12.42], [0.0, 2.54, 12.42], [0.0, 0.02, 14.37], [1.95, 2.54, 14.37], [1.95, 2.23, 16.32], [1.95, 0.44, 16.32], [0.0, 2.54, 16.32], [0.0, 0.02, 18.27], [1.95, 2.54, 18.27], [1.97, 2.23, 20.22], [1.98, 0.45, 20.23], [7.79, 2.51, 20.22], [0.01, 0.06, 22.12], [2.01, 2.55, 22.14], [1.99, 2.29, 24.16], [2.15, 0.45, 24.3], [7.77, 2.2, 23.88], [0.01, 3.96, 6.65], [1.95, 6.71, 6.64], [1.95, 6.35, 8.49], [1.94, 4.57, 8.5], [7.79, 6.71, 8.52], [0.01, 4.12, 10.51], [1.94, 6.69, 10.49], [1.95, 6.36, 12.42], [1.95, 4.58, 12.42], [0.0, 6.68, 12.42], [0.0, 4.15, 14.37], [1.95, 6.68, 14.37], [1.95, 6.36, 16.32], [1.95, 4.58, 16.32], [0.0, 6.68, 16.32], [0.0, 4.15, 18.27], [1.95, 6.68, 18.27], [1.95, 6.36, 20.22], [1.94, 4.59, 20.2], [0.0, 6.68, 20.23], [0.02, 4.09, 22.12], [2.0, 6.68, 22.19], [1.91, 6.33, 24.15], [1.72, 4.55, 24.24], [-0.01, 6.9, 24.03], [3.9, 8.09, 6.65], [5.84, 2.58, 6.64], [5.85, 2.21, 8.49], [5.84, 0.44, 8.5], [3.89, 2.58, 8.52], [3.9, 8.25, 10.51], [5.84, 2.56, 10.49], [5.84, 2.23, 12.42], [5.84, 0.44, 12.42], [3.9, 2.54, 12.42], [3.9, 0.02, 14.37], [5.84, 2.54, 14.37], [5.84, 2.23, 16.32], [5.84, 0.44, 16.32], [3.9, 2.54, 16.32], [3.9, 0.02, 18.27], [5.84, 2.54, 18.27], [5.83, 2.22, 20.22], [5.81, 0.44, 20.2], [3.89, 2.56, 20.17], [3.89, 8.27, 22.11], [5.75, 2.5, 22.14], [5.88, 2.33, 24.17], [5.71, 0.5, 24.49], [3.88, 2.76, 24.18], [3.9, 3.96, 6.65], [5.84, 6.71, 6.64], [5.85, 6.35, 8.49], [5.84, 4.57, 8.5], [3.89, 6.71, 8.52], [3.9, 4.12, 10.51], [5.84, 6.69, 10.49], [5.84, 6.36, 12.42], [5.84, 4.58, 12.42], [3.9, 6.68, 12.42], [3.9, 4.15, 14.37], [5.84, 6.68, 14.37], [5.84, 6.36, 16.32], [5.84, 4.58, 16.32], [3.9, 6.68, 16.32], [3.9, 4.15, 18.27], [5.84, 6.68, 18.27], [5.85, 6.38, 20.23], [5.86, 4.6, 20.25], [3.89, 6.69, 20.21], [3.93, 4.13, 22.14], [5.79, 6.76, 22.17], [5.93, 6.31, 24.13], [6.04, 4.55, 23.94], [3.9, 6.41, 24.32], [5.94, 4.76, 44.34], [1.86, 4.76, 44.33], [3.9, 2.4, 44.53], [2.01, 6.76, 44.18], [1.95, 2.7, 44.31], [5.86, 2.7, 44.31], [5.8, 6.76, 44.17], [0.01, 2.66, 43.77], [6.07, 0.5, 44.03], [1.74, 0.5, 44.03], [3.9, 6.85, 43.79], [3.91, 4.7, 42.49], [3.9, 0.82, 42.53], [6.39, 6.56, 42.34], [1.41, 6.56, 42.34], [5.44, 2.91, 42.31], [2.37, 2.91, 42.31], [0.01, 0.57, 42.29], [0.01, 4.51, 42.26], [0.01, 2.42, 40.84], [5.42, 0.58, 40.64], [2.38, 0.59, 40.64], [3.9, 6.2, 40.66], [1.94, 2.63, 40.28], [1.92, 6.8, 40.32], [5.88, 6.79, 40.31], [5.87, 2.63, 40.28], [0.01, 7.4, 39.99], [6.23, 4.71, 39.98], [1.58, 4.71, 39.98], [3.91, 2.89, 39.71], [3.9, 0.67, 38.56], [3.9, 4.89, 38.48], [6.3, 2.25, 38.3], [1.51, 2.25, 38.3], [5.4, 7.09, 38.29], [2.41, 7.09, 38.29], [0.01, 4.44, 38.12], [0.01, 0.4, 38.03], [0.01, 6.45, 36.89], [5.45, 4.61, 36.65], [2.36, 4.61, 36.65], [3.9, 1.99, 36.59], [1.96, 6.66, 36.28], [1.96, 2.53, 36.28], [5.85, 2.53, 36.28], [5.85, 6.66, 36.28], [0.01, 3.07, 35.97], [6.25, 0.45, 35.9], [1.55, 0.46, 35.9], [3.91, 6.88, 35.67], [3.9, 4.66, 34.53], [3.9, 0.62, 34.44], [6.3, 6.24, 34.27], [1.51, 6.24, 34.27], [5.4, 2.81, 34.26], [2.41, 2.82, 34.26], [0.01, 0.17, 34.08], [0.01, 4.39, 33.99], [0.01, 2.17, 32.85], [5.45, 0.33, 32.62], [2.36, 0.33, 32.62], [3.9, 5.99, 32.55], [1.96, 2.39, 32.24], [1.96, 6.52, 32.24], [5.85, 6.52, 32.24], [5.85, 2.39, 32.24], [0.01, 7.06, 31.93], [6.25, 4.44, 31.87], [1.55, 4.45, 31.87], [3.91, 2.6, 31.63], [3.91, 0.41, 30.59], [3.9, 4.48, 30.27], [6.31, 1.96, 30.24], [1.48, 2.01, 30.24], [5.5, 6.87, 30.17], [2.36, 6.8, 30.17], [-0.01, 4.05, 30.05], [0.01, 0.2, 29.92], [0.03, 5.98, 28.46], [5.46, 4.4, 28.35], [2.34, 4.39, 28.13], [3.9, 2.2, 29.21], [2.01, 6.49, 28.19], [2.17, 2.27, 28.12], [5.65, 2.28, 28.13], [5.83, 6.48, 28.2], [-0.0, 2.77, 28.06], [6.21, 0.26, 27.77], [1.61, 0.26, 27.89], [3.92, 6.61, 27.57], [4.04, 4.4, 26.22], [3.9, 0.05, 26.03], [6.11, 6.23, 26.02], [1.65, 6.56, 26.02], [3.91, 2.15, 26.86], [1.55, 2.48, 25.94], [0.08, 0.34, 26.0], [0.12, 4.4, 26.37], [6.13, 2.88, 25.93]], "largest_force_eV_per_A": 0.078}, "notes_on_the_results": {"warnings": ["PrScO₃'s bare levels, and so the dipole, are those of its partly filled plane, and may be far from a real surface's. So may the line-up, where the crystals hardly bond.", "The joined cell has rearranged, moving an atom of O in PrScO₃ by 2.3 Å, and another search could end elsewhere."]}, "run_times": ["structure search with the learned potential PET-MAD and D3 (200 atoms): 1,090 s on 16 vCPUs (AMD EPYC).", "r²SCAN+rVV10 potentials and edges of a bulk crystal in our DFT code, 2 runs (5 to 20 atoms): 4 to 6 s each on 16 vCPUs (AMD EPYC).", "HSE06 band edges of a bulk crystal in our DFT code (5 atoms): 10 s on 16 vCPUs (AMD EPYC).", "HSE06 band edges of a bulk crystal in our DFT code (20 atoms): 122 s on 60 vCPUs (AMD EPYC).", "r²SCAN+rVV10 relaxation of a slab in our DFT code, 7 runs (100 to 200 atoms): 94 to 2,278 s each on 16 vCPUs (Intel Xeon).", "r²SCAN+rVV10 single point of a slab in our DFT code, 3 runs (200 atoms): 223 to 278 s each on 60 vCPUs (Intel Xeon).", "r²SCAN+rVV10 single point of a slab in our DFT code, 4 runs (100 atoms): 118 to 189 s each on 16 vCPUs (Intel Xeon)."]}